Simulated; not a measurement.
{"title": "Ordered monolayers of R–SO₃H (R = phenyl) on bare tetragonal SrTiO₃(001), SrO-ended", "method": "Plane-wave PAW DFT in VASP 6.6.1, at 0 K with no vibrations. rev-vdW-DF2 relaxed the structures, and r²SCAN+rVV10, optB88-vdW and BEEF-vdW are single points on those. The three vdW-DFs use VASP's recommended PAW datasets at 500 eV, and r²SCAN+rVV10 harder ones at 600 eV. The single points have real-space projectors, a dipole correction and on a metal a finer mesh of k-points than the relaxations. Smearing is Gaussian, of 0.15 eV on a metal and otherwise 0.03, and energies are extrapolated to none. At each density, rigid molecules with extended chains were packed from random starts, the learned potential PET-MAD-S with D3 relaxed and varied the best of those, and DFT relaxed the lowest few. The free molecule is the lowest of up to four conformers, with its chain extended. A second search on the potential began from the lowest arrangements of the heads and their protons that it had found with ethyl tails.", "known_errors": "This kind of calculation missed our marks against measured monolayers, each of which was compared at its measured density, or else at the one with the lowest energy per molecule. For 33 layers the change of work function was off by 0.5 to 0.6 eV (69 to 87%, by the functional), mostly too negative, which is about as poor as guessing one value. Only 8 of those were measured from a clean face, and there rev-vdW-DF2 was off by 0.4 eV (56%). The tilts of 22 were off by 23° (109%), mostly too large. The thicknesses of 13 were off by 18%, and the densities of 18 by 19%, both mostly too small. The energies are unchecked. A second, harder search of 55 random layers found a packing over 0.1 eV lower for 3 of them, by up to 0.3 eV (16%). It moved their changes of work function, which depend strongly on the packing, by about 0.14 eV (12%) on average, and by up to 1.6 eV. Finer k-points moved 16 layers' energies by at most 0.02 eV (0.3% on average). The layer is a perfect crystal with at most three molecules in its cell, on a flat face. So small a cell can space the heads unevenly, which overstates a layer's crowding. A real layer has disordered chains, domains and pinholes, and may rebuild the face, as thiolates do on Cu, Ag and Au by binding adatoms. The search started from the stated form of the head, with acidic protons free to move, so another form may be lower. No barrier to forming the layer, or to its falling apart, was calculated. The energies leave out the entropy that a gas loses on binding, and any solvent, so they don't by themselves say which density forms. ", "face": {"name": "bare tetragonal SrTiO₃(001), SrO-ended", "made": "The slab was cut from the bulk crystal, with 5 planes, of which the lowest 2 are held. Its back is bare and relaxed. It keeps the lattice constants of r²SCAN+rVV10, and was relaxed again in each layer's own cell.", "caveat": "This slab is the plain cut of the crystal's low-temperature form, and leaves out any reconstruction of the real face.", "known_error": "This slab is thin: with four more planes, one layer's change of work function grew by 0.29 eV (12%), and the energy moved by at most 0.05 eV (4%). "}, "molecule": {"formula": "C₆H₆O₃S", "smiles": "OS(=O)(=O)c1ccccc1", "R": "phenyl"}, "equation": "R–SO₃H → RSO₃* + H*", "notation": "* marks what is on the face, and a negative energy is downhill from the clean face and the gas. The H* is on one of the face's anions. A tilt is from the face's normal, and the thickness runs from the clean face's highest atom to each molecule's highest, both other than H, and is averaged over the cell's molecules. The change of work function is that of the vacuum level over the face, against that under the slab. It leaves out band bending.", "layers": [{"molecules_per_nm²": 4.95, "area_per_molecule_Å²": 20.2, "molecules_in_the_cell": 3, "k_points": "3×2", "energy_of_the_equation_per_molecule_eV": {"rev-vdW-DF2": -2.66, "r²SCAN+rVV10": -2.97, "optB88-vdW": -2.99, "BEEF-vdW": -2.24}, "energy_per_area_in_rev-vdW-DF2_eV_per_nm²": -13.2, "change_of_work_function_eV": {"rev-vdW-DF2": 1.26, "r²SCAN+rVV10": 1.44, "optB88-vdW": 1.28, "BEEF-vdW": 1.41}, "tilt_of_each_tail_degrees": [12, 11, 24], "thickness_Å": 7.2, "each_molecule's_bonds_to_the_face_Å": ["O–Sr 2.52, O–Sr 2.60, O–Sr 2.60, O–Sr 2.68, O–Sr 2.68", "O–Sr 2.56, O–Sr 2.58, O–Sr 2.61", "O–Sr 2.48, O–Sr 2.57"], "packings_relaxed_with_the_potential": 480, "DFT's_other_packings_above_it_eV_per_molecule": [0.0, 0.0], "notes_on_the_results": {"doubts": ["One of the face's Sr has moved by 0.9 Å under the layer, and the values include that change of the face."]}}, {"molecules_per_nm²": 3.3, "area_per_molecule_Å²": 30.3, "molecules_in_the_cell": 1, "k_points": "3×3", "energy_of_the_equation_per_molecule_eV": {"rev-vdW-DF2": -3.08, "r²SCAN+rVV10": -3.34, "optB88-vdW": -3.39, "BEEF-vdW": -3.03}, "energy_per_area_in_rev-vdW-DF2_eV_per_nm²": -10.2, "change_of_work_function_eV": {"rev-vdW-DF2": 0.91, "r²SCAN+rVV10": 1.06, "optB88-vdW": 0.92, "BEEF-vdW": 1.03}, "tilt_of_each_tail_degrees": [21], "thickness_Å": 6.9, "each_molecule's_bonds_to_the_face_Å": ["O–Sr 2.65, O–Sr 2.71, O–Sr 2.77, O–Sr 2.95, O–Sr 3.02"], "packings_relaxed_with_the_potential": 217, "DFT's_other_packings_above_it_eV_per_molecule": [0.02, 0.14]}, {"molecules_per_nm²": 2.2, "area_per_molecule_Å²": 45.4, "molecules_in_the_cell": 2, "k_points": "2×2", "energy_of_the_equation_per_molecule_eV": {"rev-vdW-DF2": -3.19, "r²SCAN+rVV10": -3.47, "optB88-vdW": -3.46, "BEEF-vdW": -3.08}, "energy_per_area_in_rev-vdW-DF2_eV_per_nm²": -7.0, "change_of_work_function_eV": {"rev-vdW-DF2": 1.51, "r²SCAN+rVV10": 1.65, "optB88-vdW": 1.52, "BEEF-vdW": 1.59}, "tilt_of_each_tail_degrees": [82, 8], "thickness_Å": 5.7, "each_molecule's_bonds_to_the_face_Å": ["O–Sr 2.60, O–Sr 2.63, O–Sr 2.95", "O–Sr 2.55, O–Sr 2.58, O–Sr 3.01, O–Sr 3.12"], "packings_relaxed_with_the_potential": 402, "DFT's_other_packings_above_it_eV_per_molecule": [0.03, 0.04, 0.04]}], "between_the_densities": {"molecules_per_nm²_with_the_lowest_energy_per_molecule": {"rev-vdW-DF2": 2.2, "r²SCAN+rVV10": 2.2, "optB88-vdW": 2.2, "BEEF-vdW": 2.2}, "one_density_is_within_0.05_eV_of_the_lowest_in_every_method": true, "energy_of_each_added_molecule_eV": {"from 2.20 to 3.30 per nm²": {"rev-vdW-DF2": -2.9, "r²SCAN+rVV10": -3.1, "optB88-vdW": -3.3, "BEEF-vdW": -2.9}, "from 3.30 to 4.95 per nm²": {"rev-vdW-DF2": -1.8, "r²SCAN+rVV10": -2.2, "optB88-vdW": -2.2, "BEEF-vdW": -0.7}}, "note": "An added molecule's energy is a small difference between two layers, which magnifies their errors several times."}, "structure_of_one_layer": {"molecules_per_nm²": 4.95, "cell_Å": [[5.502, 0.0, 0.0], [0.0, 11.005, 0.0], [0.0, 0.0, 36.0]], "atoms_Å": ["Sr 2.75 0.00 1.19 held", "Sr 5.50 2.75 1.19 held", "O 5.50 0.00 1.00 held", "O 2.75 2.75 1.00 held", "Ti 2.75 2.75 2.92 held", "Ti 5.50 0.00 2.92 held", "O 1.31 1.44 2.95 held", "O 4.19 4.06 2.96 held", "O 4.06 1.31 2.96 held", "O 1.44 4.19 2.95 held", "Sr 5.51 2.77 4.99", "Sr 2.74 0.04 4.98", "O 2.72 2.82 4.90", "O 0.01 -0.07 4.90", "Ti 5.46 0.04 6.81", "Ti 2.71 2.67 7.00", "O 4.07 4.21 6.97", "O 1.42 1.29 6.80", "O 1.30 4.07 7.09", "O 4.23 1.44 6.73", "Sr 2.56 0.14 9.63", "Sr 5.40 2.78 9.08", "O 5.61 0.10 8.90", "O 2.88 2.47 8.77", "Sr 2.75 5.50 1.19 held", "Sr 5.50 8.26 1.19 held", "O 5.50 5.50 1.00 held", "O 2.75 8.25 1.00 held", "Ti 2.75 8.26 2.92 held", "Ti 5.50 5.50 2.92 held", "O 1.31 6.94 2.95 held", "O 4.19 9.57 2.96 held", "O 4.06 6.82 2.96 held", "O 1.44 9.69 2.95 held", "Sr 5.48 8.26 4.97", "Sr 2.74 5.46 5.03", "O 2.73 8.21 4.97", "O 0.05 5.51 5.01", "Ti 5.47 5.49 6.91", "Ti 2.71 8.31 6.87", "O 4.08 9.69 6.89", "O 1.47 6.82 7.09", "O 1.28 9.53 6.86", "O 4.20 6.96 6.95", "Sr 2.73 5.40 8.91", "Sr 5.46 8.29 8.74", "O 5.36 5.69 9.06", "O 2.84 8.59 9.01", "O 2.70 1.96 11.48", "S 2.66 3.41 11.42", "O 3.90 4.04 10.91", "O 1.50 3.93 10.66", "C 2.47 3.91 13.12", "C 3.49 4.60 13.77", "C 3.35 4.85 15.14", "C 2.23 4.41 15.83", "C 1.20 3.73 15.15", "C 1.32 3.49 13.79", "H 4.36 4.94 13.21", "H 4.14 5.39 15.67", "H 2.13 4.61 16.90", "H 0.31 3.40 15.68", "H 0.52 2.98 13.23", "O -0.05 12.65 11.43", "S -0.03 11.27 11.95", "O -1.13 10.48 11.31", "O 1.27 10.62 11.79", "C -0.35 11.36 13.69", "C 0.64 10.93 14.58", "C 0.43 11.09 15.95", "C -0.75 11.68 16.42", "C -1.73 12.10 15.52", "C -1.54 11.94 14.15", "H 1.55 10.48 14.20", "H 1.19 10.74 16.65", "H -0.90 11.81 17.50", "H -2.64 12.57 15.88", "H -2.30 12.25 13.43", "O 2.37 6.80 11.03", "S 1.13 7.07 11.82", "O 0.36 8.14 11.18", "O 0.32 5.89 12.07", "C 1.71 7.61 13.41", "C 0.90 7.32 14.52", "C 1.33 7.69 15.79", "C 2.57 8.32 15.95", "C 3.36 8.60 14.84", "C 2.94 8.25 13.56", "H -0.05 6.80 14.37", "H 0.70 7.47 16.66", "H 2.92 8.60 16.95", "H 4.32 9.10 14.97", "H 3.56 8.46 12.68", "H 2.69 8.05 9.83", "H 5.46 5.48 10.02", "H 5.14 -0.21 9.72"]}, "run_times": ["rev-vdW-DF2 relaxation of a molecule in VASP, with the learned potential PET-MAD-S choosing the steps (16 atoms): 421 s on 32 vCPUs (Intel Xeon).", "single points of a molecule in VASP, in rev-vdW-DF2, optB88-vdW, BEEF-vdW (16 atoms): 269 s on 32 vCPUs (AMD EPYC).", "single points of a molecule in VASP, in r²SCAN+rVV10 (16 atoms): 225 s on 32 vCPUs (AMD EPYC).", "search over packings with the learned potential PET-MAD-S and D3, 12 runs (84 to 104 atoms): 649 to 1,574 s each on 32 vCPUs (AMD EPYC, Intel Xeon).", "rev-vdW-DF2 relaxation in VASP, with the learned potential PET-MAD-S choosing the steps, 9 runs (72 to 104 atoms): 628 to 2,581 s each on 32 vCPUs (AMD EPYC, Intel Xeon).", "rev-vdW-DF2 relaxation in VASP, with the learned potential PET-MAD-S choosing the steps, 7 runs (24 to 48 atoms): 300 to 2,932 s each on 16 vCPUs (AMD EPYC, Intel Xeon).", "single points in VASP, in rev-vdW-DF2, optB88-vdW, BEEF-vdW, 3 runs (72 to 104 atoms): 718 to 2,131 s each on 32 vCPUs (AMD EPYC).", "single points in VASP, in r²SCAN+rVV10, 6 runs (24 to 104 atoms): 366 to 1,986 s each on 32 vCPUs (AMD EPYC, Intel Xeon).", "single points in VASP, in rev-vdW-DF2, with spin, 2 runs (96 to 104 atoms): 745 to 1,072 s each on 32 vCPUs (AMD EPYC).", "single points in VASP, in rev-vdW-DF2, optB88-vdW, BEEF-vdW, 3 runs (24 to 48 atoms): 489 to 1,361 s each on 16 vCPUs (AMD EPYC, Intel Xeon).", "search over packings with the learned potential PET-MAD-S and D3, 6 runs (36 to 40 atoms): 134 to 296 s each on 16 vCPUs (AMD EPYC, Intel Xeon).", "single points in VASP, in rev-vdW-DF2, with spin (40 atoms): 831 s on 16 vCPUs (AMD EPYC)."]}